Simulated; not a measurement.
{"title": "Ordered monolayers of R–OH (R = butyl) on bare Ag(111)", "method": "Plane-wave PAW DFT in VASP 6.6.1, at 0 K with no vibrations. rev-vdW-DF2 relaxed the structures, and r²SCAN+rVV10, optB88-vdW and BEEF-vdW are single points on those. The three vdW-DFs use VASP's recommended PAW datasets at 500 eV, and r²SCAN+rVV10 harder ones at 600 eV. The single points have real-space projectors, a dipole correction and on a metal a finer mesh of k-points than the relaxations. Smearing is Gaussian, of 0.15 eV on a metal and otherwise 0.03, and energies are extrapolated to none. At each density, rigid molecules with extended chains were packed from random starts, the learned potential PET-MAD-S with D3 relaxed and varied the best of those, and DFT relaxed the lowest few. The free molecule is the lowest of up to four conformers, with its chain extended.", "known_errors": "This kind of calculation missed our marks against measured monolayers, each of which was compared at its measured density, or else at the one with the lowest energy per molecule. For 33 layers the change of work function was off by 0.5 to 0.6 eV (69 to 87%, by the functional), mostly too negative, which is about as poor as guessing one value. Only 8 of those were measured from a clean face, and there rev-vdW-DF2 was off by 0.4 eV (56%). The tilts of 22 were off by 23° (109%), mostly too large. The thicknesses of 13 were off by 18%, and the densities of 18 by 19%, both mostly too small. The energies are unchecked. A second, harder search of 55 random layers found a packing over 0.1 eV lower for 3 of them, by up to 0.3 eV (16%). It moved their changes of work function, which depend strongly on the packing, by about 0.14 eV (12%) on average, and by up to 1.6 eV. Finer k-points moved 16 layers' energies by at most 0.02 eV (0.3% on average). The layer is a perfect crystal with at most three molecules in its cell, on a flat face. So small a cell can space the heads unevenly, which overstates a layer's crowding. A real layer has disordered chains, domains and pinholes, and may rebuild the face, as thiolates do on Cu, Ag and Au by binding adatoms. The search started from the stated form of the head, with acidic protons free to move, so another form may be lower. No barrier to forming the layer, or to its falling apart, was calculated. The energies leave out the entropy that a gas loses on binding, and any solvent, so they don't by themselves say which density forms. ", "face": {"name": "bare Ag(111)", "made": "The slab was cut from the bulk crystal, with 4 atomic layers. The lowest 2 are held at the bulk's places. It keeps the lattice constants of r²SCAN+rVV10, and was relaxed again in each layer's own cell."}, "molecule": {"formula": "C₄H₁₀O", "smiles": "OCCCC", "R": "butyl"}, "equation": "R–OH → RO* + ½ H₂", "notation": "* marks what is on the face, and a negative energy is downhill from the clean face and the gas. A tilt is from the face's normal, and the thickness runs from the clean face's highest atom to each molecule's highest, both other than H, and is averaged over the cell's molecules. The change of work function is that of the vacuum level over the face, against that under the slab.", "layers": [{"molecules_per_nm²": 5.56, "area_per_molecule_Å²": 18.0, "molecules_in_the_cell": 2, "k_points": "6×9", "energy_of_the_equation_per_molecule_eV": {"rev-vdW-DF2": 0.01, "r²SCAN+rVV10": -0.16, "optB88-vdW": -0.19, "BEEF-vdW": 0.39}, "energy_per_area_in_rev-vdW-DF2_eV_per_nm²": 0.1, "change_of_work_function_eV": {"rev-vdW-DF2": -0.71, "r²SCAN+rVV10": -0.58, "optB88-vdW": -0.68, "BEEF-vdW": -0.47}, "work_function_of_the_clean_slab_eV": {"rev-vdW-DF2": 4.77, "r²SCAN+rVV10": 4.53, "optB88-vdW": 4.79, "BEEF-vdW": 4.65}, "tilt_of_each_tail_degrees": [30, 41], "thickness_Å": 5.9, "gauche_bonds_within_the_cell's_tails": 0, "each_molecule's_bonds_to_the_face_Å": ["O–Ag 2.22, O–Ag 2.26", "O–Ag 2.27, O–Ag 2.29, O–Ag 2.30"], "packings_relaxed_with_the_potential": 80, "DFT's_other_packings_above_it_eV_per_molecule": [0.0, 0.07]}, {"molecules_per_nm²": 4.63, "area_per_molecule_Å²": 21.6, "molecules_in_the_cell": 1, "k_points": "10×10", "energy_of_the_equation_per_molecule_eV": {"rev-vdW-DF2": -0.03, "r²SCAN+rVV10": -0.19, "optB88-vdW": -0.23, "BEEF-vdW": 0.24}, "energy_per_area_in_rev-vdW-DF2_eV_per_nm²": -0.1, "change_of_work_function_eV": {"rev-vdW-DF2": -0.9, "r²SCAN+rVV10": -0.81, "optB88-vdW": -0.83, "BEEF-vdW": -0.69}, "work_function_of_the_clean_slab_eV": {"rev-vdW-DF2": 4.77, "r²SCAN+rVV10": 4.53, "optB88-vdW": 4.77, "BEEF-vdW": 4.65}, "tilt_of_each_tail_degrees": [42], "thickness_Å": 5.6, "gauche_bonds_within_the_cell's_tails": 0, "each_molecule's_bonds_to_the_face_Å": ["O–Ag 2.30, O–Ag 2.30, O–Ag 2.32"], "packings_relaxed_with_the_potential": 51, "DFT's_other_packings_above_it_eV_per_molecule": [0.04, 0.04]}, {"molecules_per_nm²": 3.97, "area_per_molecule_Å²": 25.2, "molecules_in_the_cell": 2, "k_points": "6×6", "energy_of_the_equation_per_molecule_eV": {"rev-vdW-DF2": -0.02, "r²SCAN+rVV10": -0.18, "optB88-vdW": -0.21, "BEEF-vdW": 0.28}, "energy_per_area_in_rev-vdW-DF2_eV_per_nm²": -0.1, "change_of_work_function_eV": {"rev-vdW-DF2": -0.78, "r²SCAN+rVV10": -0.71, "optB88-vdW": -0.71, "BEEF-vdW": -0.58}, "work_function_of_the_clean_slab_eV": {"rev-vdW-DF2": 4.77, "r²SCAN+rVV10": 4.53, "optB88-vdW": 4.78, "BEEF-vdW": 4.64}, "tilt_of_each_tail_degrees": [38, 58], "thickness_Å": 5.3, "gauche_bonds_within_the_cell's_tails": 0, "each_molecule's_bonds_to_the_face_Å": ["O–Ag 2.28, O–Ag 2.30, O–Ag 2.30", "O–Ag 2.29, O–Ag 2.31, O–Ag 2.35"], "packings_relaxed_with_the_potential": 73, "DFT's_other_packings_above_it_eV_per_molecule": [0.02, 0.04]}], "between_the_densities": {"molecules_per_nm²_with_the_lowest_energy_per_molecule": {"rev-vdW-DF2": 4.63, "r²SCAN+rVV10": 4.63, "optB88-vdW": 4.63, "BEEF-vdW": 4.63}, "one_density_is_within_0.05_eV_of_the_lowest_in_every_method": true, "energy_of_each_added_molecule_eV": {"from 3.97 to 4.63 per nm²": {"rev-vdW-DF2": -0.1, "r²SCAN+rVV10": -0.2, "optB88-vdW": -0.4, "BEEF-vdW": 0.0}, "from 4.63 to 5.56 per nm²": {"rev-vdW-DF2": 0.2, "r²SCAN+rVV10": 0.0, "optB88-vdW": 0.0, "BEEF-vdW": 1.2}}, "note": "An added molecule's energy is a small difference between two layers, which magnifies their errors several times."}, "structure_of_one_layer": {"molecules_per_nm²": 4.63, "cell_Å": [[-4.324, 2.496, 0.0], [0.0, -4.993, 0.0], [0.0, 0.0, 30.0]], "atoms_Å": ["Ag -1.44 -0.83 1.00 held", "Ag 0.00 -1.66 3.35 held", "Ag -2.89 -0.00 5.74", "Ag -1.44 -0.90 8.08", "Ag -2.88 1.66 1.00 held", "Ag -1.44 0.83 3.35 held", "Ag 0.01 -0.01 5.74", "Ag -2.94 1.70 8.10", "Ag 0.00 -3.33 1.00 held", "Ag -2.88 -1.66 3.35 held", "Ag -1.45 -2.48 5.73", "Ag 0.06 -3.29 8.07", "O -1.41 -4.17 9.60", "C -1.15 -4.21 10.99", "C -0.91 -2.83 11.59", "C -0.51 -2.90 13.06", "C -0.27 -1.53 13.70", "H -0.25 -4.84 11.18", "H -2.00 -4.70 11.51", "H -0.12 -2.33 11.00", "H -1.83 -2.22 11.46", "H -1.29 -3.44 13.63", "H 0.41 -3.51 13.15", "H 0.52 -0.98 13.16", "H 0.04 -1.63 14.75", "H -1.18 -0.91 13.67"]}, "run_times": ["rev-vdW-DF2 relaxation of a molecule in VASP, with the learned potential PET-MAD-S choosing the steps, 2 runs (15 atoms): 256 to 331 s each on 32 vCPUs (AMD EPYC).", "single points of a molecule in VASP, in rev-vdW-DF2, optB88-vdW, BEEF-vdW (15 atoms): 272 s on 32 vCPUs (AMD EPYC).", "single points of a molecule in VASP, in r²SCAN+rVV10 (15 atoms): 201 s on 32 vCPUs (AMD EPYC).", "rev-vdW-DF2 relaxation of a molecule in VASP, with the learned potential PET-MAD-S choosing the steps (2 atoms): 160 s on 8 vCPUs (AMD EPYC).", "single points of a molecule in VASP, in rev-vdW-DF2, optB88-vdW, BEEF-vdW (2 atoms): 206 s on 8 vCPUs (AMD EPYC).", "single points of a molecule in VASP, in r²SCAN+rVV10 (2 atoms): 183 s on 8 vCPUs (AMD EPYC).", "search over packings with the learned potential PET-MAD-S and D3, 2 runs (48 to 56 atoms): 172 to 299 s each on 32 vCPUs (AMD EPYC).", "rev-vdW-DF2 relaxation in VASP, with the learned potential PET-MAD-S choosing the steps, 14 runs (12 to 48 atoms): 374 to 6,254 s each on 16 vCPUs (AMD EPYC, Intel Xeon).", "single points in VASP, in rev-vdW-DF2, optB88-vdW, BEEF-vdW, 6 runs (12 to 48 atoms): 1,006 to 2,372 s each on 16 vCPUs (AMD EPYC, Intel Xeon).", "single points in VASP, in r²SCAN+rVV10, 6 runs (12 to 56 atoms): 988 to 3,098 s each on 32 vCPUs (AMD EPYC, Intel Xeon).", "single points in VASP, in rev-vdW-DF2, with spin, 2 runs (26 to 48 atoms): 353 to 742 s each on 16 vCPUs (AMD EPYC).", "search over packings with the learned potential PET-MAD-S and D3 (26 atoms): 127 s on 16 vCPUs (AMD EPYC).", "rev-vdW-DF2 relaxation in VASP, with the learned potential PET-MAD-S choosing the steps, 3 runs (56 atoms): 685 to 1,001 s each on 32 vCPUs (AMD EPYC, Intel Xeon).", "single points in VASP, in rev-vdW-DF2, optB88-vdW, BEEF-vdW, 2 runs (56 atoms): 1,476 to 2,015 s each on 32 vCPUs (AMD EPYC, Intel Xeon).", "single points in VASP, in rev-vdW-DF2, with spin (56 atoms): 715 s on 32 vCPUs (AMD EPYC)."]}